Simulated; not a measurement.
{"property": "nucleation of a metal on a surface: a small cluster, flat against heaped", "metal": "Ag", "atoms": 2, "substrate": "monolayer 1T-SnS₂", "series": ["Ag clusters on monolayer 1T-SnS₂, by the number of atoms", "Clusters of 2 atoms on monolayer 1T-SnS₂, by the metal", "Clusters of 2 Ag atoms, by the substrate"], "slab": "It's one free-standing layer. Its cell has 48 atoms.", "method": "Plane-wave PAW DFT, with a dipole correction, a 2×2 k-mesh and 0.03 eV of Gaussian smearing, from which the energies are extrapolated to none. r²SCAN+rVV10 (cutoff 450 eV) chose the structures. PBEsol (420 eV) and rev-vdW-DF2 (420 eV) relaxed those again wherever they give a value, with no wider search. Each of these has its own lattice constant. HSE06+D3(BJ) (420 eV) gives single points on r²SCAN+rVV10's structures. In the DFT code each final energy had a search for lower electronic states with collinear spins, which doesn't try every magnetic order. There is no spin–orbit, zero-point or thermal term, and no vibrations were calculated. The free atom is in each method's lowest state, which needn't be the real atom's.", "search": "The learned potentials PET-MAD-S v1.6.0 and PET-OMat-S v1.0.0 (with D3) and a third one relaxed 350 random, grown and altered starts, and any that split or came within 4.3 Å of its periodic image was dropped. r²SCAN+rVV10 at 450 eV on a 1×1 k-mesh shifted off Γ began to relax 8 of their low structures, and went on with 4, of which 3 had the full settings. A potential also chose some of the relaxations' steps, but every structure here ends on DFT's own forces (at most 0.06 eV/Å, or 0.08 in the other relaxed methods).", "definitions": "A cluster is heaped if an atom sits on top of others, or stands over 1.2 Å above one and clearly further from the slab, so an upright one counts. Any other is called flat, and can be tilted, puckered or even three-dimensional. Either may be a saddle. One under which a bond of the slab has parted counts apart, as reacted. Reactions, alloying and defects weren't searched for. But for their difference, the energies are of the lower of flat and heaped, and a positive binding is a gain.", "known_errors": "This method missed our own marks against measurements. In r²SCAN+rVV10, dimers' binding on metals had a median error of 47% (0.09 eV; always guessing the measured median gives 34%), too strong in 6 of 14, with the right sign in 10 of 11 changes over 0.1 eV. Lone atoms' binding, nearly all on metals, had a median error of 26% (0.53 eV; always guessing the measured median gives 15%), too strong in 21 of 26, with the right sign in 48 of 62 changes over 0.1 eV. Whether the flat cluster of six is the lower gave the observed wetting in 50 of 59 pairs, and wrongly said 'wets' in 9 and 'does not wet' in 0, while guessing that metals alone are wetted gets 50. No nitride, silica or passivated face was among these. A search of twice the effort from another seed, on 25 random pairs of this sort, ended over 0.1 eV lower for 8 of 129 structures and as much higher for 1 (by at most 1.2 eV, or 11% of that one's binding against free atoms). It found 6 forms that the first hadn't, and missed 3. With a denser mesh (and a metal one layer thicker) or a wider sheet, the binding per atom of 12 clusters of four against free atoms moved by at most 0.09 eV (2%). Heaped less flat moved by at most 0.11 eV (10% of its mean size), but for one case whose new search missed the lowest heap, by 2.0 eV.", "doubts": ["Some of these results are doubtful; see the notes after them."], "energies_eV": {"heaped less flat, for the whole cluster (positive if flat is lower)": {"r²SCAN+rVV10": 0.4, "PBEsol": 0.48, "rev-vdW-DF2": 0.33, "HSE06+D3(BJ)": 0.34}, "binding per atom, against lone adatoms": {"r²SCAN+rVV10": -0.14, "PBEsol": -0.2, "rev-vdW-DF2": -0.18, "HSE06+D3(BJ)": -0.12}, "binding of the last atom, against a lone adatom": {"r²SCAN+rVV10": -0.29, "PBEsol": -0.41, "rev-vdW-DF2": -0.36, "HSE06+D3(BJ)": -0.25}, "energy per atom over the bulk metal": {"r²SCAN+rVV10": 1.55, "PBEsol": 1.35, "rev-vdW-DF2": 1.24}, "binding per atom, against free atoms": {"r²SCAN+rVV10": 1.62, "PBEsol": 1.74, "rev-vdW-DF2": 1.53, "HSE06+D3(BJ)": 1.44}}, "agreement_on_the_sign": {"heaped less flat, for the whole cluster (positive if flat is lower)": "all 4 methods agree", "binding per atom, against lone adatoms": "all 4 methods agree"}, "structures_in_r²SCAN+rVV10": {"surface_cell_ang": [[14.62, 0.0], [7.31, 12.66]], "flat": {"shape": "a line", "raised_atoms": 0, "distances_between_neighbours_ang": [2.69], "each_atom's_nearest_in_the_slab_ang": ["S 2.53, S 2.68, S 2.75", "S 2.52, S 2.77"], "heights_over_the_clean_slab's_highest_atom_but_H_ang": [1.61, 1.85], "largest_move_of_a_slab_atom_but_H_ang": 0.09, "bader_charge_e": 0.66, "atoms'_Hirshfeld_moments_muB": [0.2, 0.3], "moment_of_the_cell_muB": 0.8, "work_function_eV": 4.71, "binding_within_the_cluster_lifted_off_and_frozen_eV": 1.7, "binding_of_that_frozen_cluster_to_the_slab_eV": 1.53, "distance_to_its_periodic_image_ang": 12.2, "atoms_from_its_middle_ang": ["Ag 1.03 -0.85 -0.12", "Ag -1.03 0.85 0.12"], "nearest_slab_atoms_ang": ["S -2.69 1.36 -1.71", "S 2.75 -1.80 -1.72", "S -0.88 -1.80 -1.74", "S 0.95 1.38 -1.73"]}, "heaped": {"shape": "a line", "raised_atoms": 1, "distances_between_neighbours_ang": [2.58], "each_atom's_nearest_in_the_slab_ang": ["S 4.49", "S 2.63, S 2.66, S 2.73"], "heights_over_the_clean_slab's_highest_atom_but_H_ang": [4.18, 1.67], "largest_move_of_a_slab_atom_but_H_ang": 0.04, "bader_charge_e": 0.24, "atoms'_Hirshfeld_moments_muB": [0.0, 0.0], "moment_of_the_cell_muB": 0.0, "highest_filled_and_lowest_empty_level_on_the_mesh_from_the_vacuum_eV": [-5.1, -4.91], "binding_within_the_cluster_lifted_off_and_frozen_eV": 1.77, "binding_of_that_frozen_cluster_to_the_slab_eV": 1.06, "distance_to_its_periodic_image_ang": 14.3, "atoms_from_its_middle_ang": ["Ag 0.15 -0.25 1.26", "Ag -0.15 0.25 -1.26"], "nearest_slab_atoms_ang": ["S -0.10 2.29 -2.91", "S -1.93 -0.86 -2.90", "S 1.73 -0.85 -2.90"]}}, "states_in_HSE06+D3(BJ)": {"flat": {"moment_of_the_cell_muB": -1.0, "work_function_eV": 4.51}, "heaped": {"moment_of_the_cell_muB": 0.0, "highest_filled_and_lowest_empty_level_on_the_mesh_from_the_vacuum_eV": [-5.08, -4.8]}, "clean slab": {"band_edges_from_the_vacuum_on_a_3x3_mesh_through_Gamma_eV": [-7.41, -4.94]}, "D3's_part_of_heaped_less_flat_which_can_jump_with_coordination_eV": 0.27}, "lone_adatom": {"binding_against_the_free_atom_eV": {"r²SCAN+rVV10": 1.76, "PBEsol": 1.94, "rev-vdW-DF2": 1.71, "HSE06+D3(BJ)": 1.57}, "in_r²SCAN+rVV10": {"each_atom's_nearest_in_the_slab_ang": ["S 2.54, S 2.55, S 2.55"], "heights_over_the_clean_slab's_highest_atom_but_H_ang": [1.45], "largest_move_of_a_slab_atom_but_H_ang": 0.06, "bader_charge_e": 0.54, "atoms'_Hirshfeld_moments_muB": [0.0], "moment_of_the_cell_muB": 0.0, "work_function_eV": 4.72}}, "free_atom's_unpaired_electrons": {"r²SCAN+rVV10": 1.0, "PBEsol": 1.0, "rev-vdW-DF2": 1.0, "HSE06+D3(BJ)": 1.0}, "bulk_metal_cohesive_energy_eV": {"r²SCAN+rVV10": 3.17, "PBEsol": 3.09, "rev-vdW-DF2": 2.77}, "clean_slab_in_r²SCAN+rVV10": {"band_edges_from_the_vacuum_on_a_3x3_mesh_through_Gamma_eV": [-7.12, -5.16]}, "notes_on_the_results": {"doubts": ["The program questioned the state or energy of the flat cluster in HSE06+D3(BJ) (excitonic_instability)."]}, "run_times": ["relaxations with a learned potential, and not DFT, 5 runs (49 to 50 atoms): 1 to 8 s each on one shared H100.", "search for a cluster's structures on the learned potential PET-MAD-S v1.6.0, 2 runs (49 to 50 atoms): 112 to 277 s each on 8 vCPUs (AMD EPYC).", "search for a cluster's structures on the learned potential PET-OMat-S v1.0.0, 2 runs (49 to 50 atoms): 57 to 185 s each on 8 vCPUs (AMD EPYC).", "r²SCAN+rVV10 points of a first look at a cluster, in the DFT code, 7 runs (49 to 50 atoms): 68 to 369 s each on 8 vCPUs (AMD EPYC, AMD EPYC 9755, Intel Xeon).", "r²SCAN+rVV10 points of a first look at a cluster (first steps chosen on PET-MAD-S v1.6.0, corrected to them), in the DFT code, 4 runs (49 to 50 atoms): 105 to 198 s each on 8 vCPUs (AMD EPYC 9755, Intel Xeon).", "r²SCAN+rVV10 points of a first look at a cluster (first steps chosen on PET-OMat-S v1.0.0, corrected to them), in the DFT code, 5 runs (49 to 50 atoms): 123 to 205 s each on 8 vCPUs (AMD EPYC, AMD EPYC 9755).", "r²SCAN+rVV10 points that relax a cluster, in the DFT code, 2 runs (50 atoms): 71 to 424 s each on 8 vCPUs (AMD EPYC).", "r²SCAN+rVV10 points that relax a cluster (first steps chosen on PET-OMat-S v1.0.0, corrected to them), in the DFT code (50 atoms): 81 s on 8 vCPUs (AMD EPYC).", "r²SCAN+rVV10 points that relax a cluster, with the search for lower states, in the DFT code, 2 runs (50 atoms): 1,244 to 1,960 s each on 16 vCPUs (Intel Xeon).", "r²SCAN+rVV10 points that relax a cluster, with the search for lower states (first steps chosen on PET-OMat-S v1.0.0, corrected to them), in the DFT code, 2 runs (49 to 50 atoms): 310 to 799 s each on 16 vCPUs (Intel Xeon).", "PBEsol points that relax a cluster, with the search for lower states, in the DFT code (50 atoms): 265 s on 16 vCPUs (Intel Xeon).", "rev-vdW-DF2 points that relax a cluster, with the search for lower states, in the DFT code (50 atoms): 797 s on 16 vCPUs (Intel Xeon).", "HSE06+D3(BJ) single point of a cluster on its slab, with the search for lower states, in the DFT code, 2 runs (50 atoms): 696 to 1,014 s each on 32 vCPUs (AMD EPYC).", "r²SCAN+rVV10 single points of a cluster lifted off its slab, with the search for lower states, in the DFT code, 2 runs (2 atoms): 36 to 70 s each on 8 vCPUs (AMD EPYC, Intel Xeon).", "PBEsol points that relax a cluster, with the search for lower states (first steps chosen on PET-OMat-S v1.0.0, corrected to them), in the DFT code, 2 runs (49 to 50 atoms): 69 to 110 s each on 16 vCPUs (AMD EPYC, AMD EPYC 9755).", "rev-vdW-DF2 points that relax a cluster, with the search for lower states (first steps chosen on PET-OMat-S v1.0.0, corrected to them), in the DFT code, 2 runs (49 to 50 atoms): 111 to 234 s each on 16 vCPUs (AMD EPYC, AMD EPYC 9755).", "r²SCAN+rVV10 scan of a sheet's lattice constant in the DFT code (3 atoms): 14 s on 8 vCPUs (AMD EPYC).", "r²SCAN+rVV10 relaxation of a clean slab (48 atoms): 75 s on 16 vCPUs (AMD EPYC).", "test of whether clusters break a slab's bonds, on the learned potential PET-MAD-S v1.6.0 (52 atoms): 54 s on 4 vCPUs (Intel Xeon).", "test of whether clusters break a slab's bonds, on the learned potential PET-OMat-S v1.0.0 (52 atoms): 54 s on 4 vCPUs (AMD EPYC).", "drawing of a cluster's random starts, 14 runs (49 to 54 atoms): 2 to 4 s each on 4 vCPUs (AMD EPYC, Intel Xeon).", "PBEsol scan of a sheet's lattice constant in the DFT code (3 atoms): 15 s on 8 vCPUs (AMD EPYC).", "PBEsol relaxation of a clean slab, 2 runs (48 atoms): 13 to 287 s each on 16 vCPUs (AMD EPYC, Intel Xeon).", "rev-vdW-DF2 scan of a sheet's lattice constant in the DFT code (3 atoms): 21 s on 8 vCPUs (AMD EPYC).", "rev-vdW-DF2 relaxation of a clean slab, 2 runs (48 atoms): 18 to 114 s each on 16 vCPUs (AMD EPYC, Intel Xeon 6975P-C).", "HSE06+D3(BJ) single point of a cluster on its slab, with the search for lower states, in the DFT code (49 atoms): 31 s on one H100.", "r²SCAN+rVV10 single point of a clean slab, with the search for lower states, in the DFT code (48 atoms): 62 s on 16 vCPUs (AMD EPYC).", "r²SCAN+rVV10 states of a free atom in the DFT code (1 atoms): 28 s on 8 vCPUs (AMD EPYC).", "r²SCAN+rVV10 relaxation of a bulk metal in the DFT code (1 atoms): 8 s on 8 vCPUs (AMD EPYC).", "r²SCAN+rVV10 single point of a clean slab, for its band edges, in the DFT code (48 atoms): 9 s on one H200.", "PBEsol single point of a clean slab, with the search for lower states, in the DFT code (48 atoms): 36 s on 16 vCPUs (AMD EPYC).", "PBEsol states of a free atom in the DFT code (1 atoms): 9 s on 8 vCPUs (AMD EPYC).", "PBEsol relaxation of a bulk metal in the DFT code (1 atoms): 8 s on 8 vCPUs (AMD EPYC).", "rev-vdW-DF2 single point of a clean slab, with the search for lower states, in the DFT code (48 atoms): 49 s on 16 vCPUs (AMD EPYC).", "rev-vdW-DF2 states of a free atom in the DFT code (1 atoms): 23 s on 8 vCPUs (AMD EPYC).", "rev-vdW-DF2 relaxation of a bulk metal in the DFT code (1 atoms): 6 s on 8 vCPUs (AMD EPYC).", "HSE06+D3(BJ) single point of a clean slab, with the search for lower states, in the DFT code (48 atoms): 22 s on one H200.", "HSE06+D3(BJ) states of a free atom in the DFT code (1 atoms): 20 s on 8 vCPUs (AMD EPYC).", "HSE06+D3(BJ) single point of a clean slab, for its band edges, in the DFT code (48 atoms): 7 s on one H200."]}